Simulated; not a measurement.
{"series": "N replaced by 3 X (5.2 per nm², or 1/2 for each (1×1) cell of the unreconstructed face), on bare cubic TaN(100)", "what_changes": "the halogen X", "about": "These values are gathered from the members' own records, and the series may have further members that aren't given here. A pair of members is compared in the methods that have both. The methods disagree on it if two put it in opposite orders, each by more than any stated margin, and it's otherwise too close to tell if one is within that margin. Signs are counted likewise. A percentage is null where the mean size is within the margin. Agreement between methods doesn't show that they're right.", "quantities": [{"quantity": "the mean energy of N(surface) + 3 HX(g) → 3 X(surface) + NH₃(g), in eV", "methods_and_checks": ["r²SCAN+rVV10, on the lowest structures that a search on learned potentials and DFT's relaxations found. A mean or a change counts from the starting surface. RPBE and rev-vdW-DF2 are single points on the r²SCAN+rVV10 structures and lattice, and of those only rev-vdW-DF2 has dispersion. The cell keeps the untreated lattice, so a modified layer can be strained. Energies have no zero-point, thermal or spin–orbit terms, and none is a barrier. These values haven't been checked against measurements. "], "members": [{"member": "F", "note": "Back bonds broken in the cell, besides those of the atoms that were exchanged: 12. Added atoms that lie beneath a neighbour: 8. Atoms other than H, N, O, S and halogens that lie over 1.2 Å from the starting places that they best match: 8 Ta (up to 3.9 Å; 8 lifted by over 1.5 Å, and at most 3.9). With so many moved, another matching of the atoms could give far fewer broken and new bonds. The added atoms have parted a group of 28 of its own atoms from the rest, so which atom came from where is unsure. Its own record lists a doubt.", "r²SCAN+rVV10": -4.07, "RPBE": -3.66, "rev-vdW-DF2": -3.34}, {"member": "Cl", "note": "Back bonds broken in the cell, besides those of the atoms that were exchanged: 12. Added atoms that lie beneath a neighbour: 8. Atoms other than H, N, O, S and halogens that lie over 1.2 Å from the starting places that they best match: 8 Ta (up to 4.7 Å; 8 lifted by over 1.5 Å, and at most 4.7). With so many moved, another matching of the atoms could give far fewer broken and new bonds. The added atoms have parted a group of 28 of its own atoms from the rest, so which atom came from where is unsure. Its own record lists a doubt.", "r²SCAN+rVV10": -3.34, "RPBE": -2.4, "rev-vdW-DF2": -2.86}], "agreement": {"margin": 0.03, "all methods": {"on_each_member's_sign": {"agree": 2, "disagree": 0}, "on_each_pair's_order": {"agree": 1, "disagree": 0}}, "RPBE against r²SCAN+rVV10": {"on_each_member's_sign": {"agree": 2, "disagree": 0}, "on_each_pair's_order": {"agree": 1, "disagree": 0}, "mean_difference": 0.675, "mean_absolute_difference_as_percent_of_the_mean_size": 18.2, "mean_absolute_difference_in_changes_between_members_as_percent_of_their_mean_size": 72.6}, "rev-vdW-DF2 against r²SCAN+rVV10": {"on_each_member's_sign": {"agree": 2, "disagree": 0}, "on_each_pair's_order": {"agree": 1, "disagree": 0}, "mean_difference": 0.605, "mean_absolute_difference_as_percent_of_the_mean_size": 16.3, "mean_absolute_difference_in_changes_between_members_as_percent_of_their_mean_size": 34.2}}}, {"quantity": "the change of the work function, in eV", "methods_and_checks": ["r²SCAN+rVV10, on the lowest structures that a search on learned potentials and DFT's relaxations found. A mean or a change counts from the starting surface. RPBE and rev-vdW-DF2 are single points on the r²SCAN+rVV10 structures and lattice, and of those only rev-vdW-DF2 has dispersion. The cell keeps the untreated lattice, so a modified layer can be strained. Energies have no zero-point, thermal or spin–orbit terms, and none is a barrier. These values haven't been checked against measurements. A rebuilt layer's shift of levels depends on the structure that its search ended in, which all the methods share. In 76 such layers a second search moved it by a mean 22% (0.24 eV) in r²SCAN+rVV10, and by up to 2 eV, with a change of sign. It moved 78 plain overlayers' shifts by a mean 4%, and seven of those by 0.05 to 0.5 eV."], "members": [{"member": "F", "note": "Its own record lists a doubt.", "r²SCAN+rVV10": 0.93, "RPBE": 0.89, "rev-vdW-DF2": 0.78}, {"member": "Cl", "note": "Its own record lists a doubt.", "r²SCAN+rVV10": 1.09, "RPBE": 1.12, "rev-vdW-DF2": 0.92}], "agreement": {"margin": 0.03, "all methods": {"on_each_member's_sign": {"agree": 2, "disagree": 0}, "on_each_pair's_order": {"agree": 1, "disagree": 0}}, "RPBE against r²SCAN+rVV10": {"on_each_member's_sign": {"agree": 2, "disagree": 0}, "on_each_pair's_order": {"agree": 1, "disagree": 0}, "mean_difference": -0.005, "mean_absolute_difference_as_percent_of_the_mean_size": 3.5, "mean_absolute_difference_in_changes_between_members_as_percent_of_their_mean_size": 43.8}, "rev-vdW-DF2 against r²SCAN+rVV10": {"on_each_member's_sign": {"agree": 2, "disagree": 0}, "on_each_pair's_order": {"agree": 1, "disagree": 0}, "mean_difference": -0.16, "mean_absolute_difference_as_percent_of_the_mean_size": 15.8, "mean_absolute_difference_in_changes_between_members_as_percent_of_their_mean_size": 12.5}}}, {"quantity": "the energy to take off Ta(g), in eV", "methods_and_checks": ["r²SCAN+rVV10. Each value is one local removal from the lowest structure that a search found, with ligands from within 5 Å. What stays behind was only relaxed, so a value is an upper bound, and can jump by several eV between members with the atom that was within reach and how well its hole heals. All the methods share those structures, so their agreement doesn't make such a jump a trend in etching. None has been checked against a measurement. RPBE and rev-vdW-DF2 are single points on the r²SCAN+rVV10 structures and lattice, and of those only rev-vdW-DF2 has dispersion. The cell keeps the untreated lattice, so a modified layer can be strained. Energies have no zero-point, thermal or spin–orbit terms, and none is a barrier."], "members": [{"member": "F", "note": "Bonds cut: 3 Ta–N and 1 Ta–F. Its own record lists a doubt.", "r²SCAN+rVV10": 8.74, "RPBE": 7.91, "rev-vdW-DF2": 8.92}, {"member": "Cl", "note": "Bonds cut: 3 Ta–N and 1 Ta–Cl. Its own record lists a doubt.", "r²SCAN+rVV10": 9.56, "RPBE": 8.47, "rev-vdW-DF2": 9.66}], "agreement": {"margin": 0.03, "all methods": {"on_each_member's_sign": {"agree": 2, "disagree": 0}, "on_each_pair's_order": {"agree": 1, "disagree": 0}}, "RPBE against r²SCAN+rVV10": {"on_each_member's_sign": {"agree": 2, "disagree": 0}, "on_each_pair's_order": {"agree": 1, "disagree": 0}, "mean_difference": -0.96, "mean_absolute_difference_as_percent_of_the_mean_size": 10.5, "mean_absolute_difference_in_changes_between_members_as_percent_of_their_mean_size": 31.7}, "rev-vdW-DF2 against r²SCAN+rVV10": {"on_each_member's_sign": {"agree": 2, "disagree": 0}, "on_each_pair's_order": {"agree": 1, "disagree": 0}, "mean_difference": 0.14, "mean_absolute_difference_as_percent_of_the_mean_size": 1.5, "mean_absolute_difference_in_changes_between_members_as_percent_of_their_mean_size": 9.8}}}, {"quantity": "the energy to take off TaX₅(g), in eV", "methods_and_checks": ["r²SCAN+rVV10. Each value is one local removal from the lowest structure that a search found, with ligands from within 5 Å. What stays behind was only relaxed, so a value is an upper bound, and can jump by several eV between members with the atom that was within reach and how well its hole heals. All the methods share those structures, so their agreement doesn't make such a jump a trend in etching. None has been checked against a measurement. RPBE and rev-vdW-DF2 are single points on the r²SCAN+rVV10 structures and lattice, and of those only rev-vdW-DF2 has dispersion. The cell keeps the untreated lattice, so a modified layer can be strained. Energies have no zero-point, thermal or spin–orbit terms, and none is a barrier."], "members": [{"member": "F", "note": "Bonds cut: 2 Ta–N and 8 Ta–F. It had 2 of its 5 ligands, and took 3 from other atoms. Its own record lists a doubt.", "r²SCAN+rVV10": 8.1, "RPBE": 5.54, "rev-vdW-DF2": 7.33}, {"member": "Cl", "note": "Bonds cut: 5 Ta–N and 9 Ta–Cl. It had 1 of its 5 ligands, and took 4 from other atoms. Its own record lists a doubt.", "r²SCAN+rVV10": 8.98, "RPBE": 3.01, "rev-vdW-DF2": 8.33}], "agreement": {"margin": 0.03, "all methods": {"on_each_member's_sign": {"agree": 2, "disagree": 0}, "on_each_pair's_order": {"agree": 0, "disagree": 1}}, "RPBE against r²SCAN+rVV10": {"on_each_member's_sign": {"agree": 2, "disagree": 0}, "on_each_pair's_order": {"agree": 0, "disagree": 1}, "mean_difference": -4.27, "mean_absolute_difference_as_percent_of_the_mean_size": 49.9, "mean_absolute_difference_in_changes_between_members_as_percent_of_their_mean_size": 387.5}, "rev-vdW-DF2 against r²SCAN+rVV10": {"on_each_member's_sign": {"agree": 2, "disagree": 0}, "on_each_pair's_order": {"agree": 1, "disagree": 0}, "mean_difference": -0.71, "mean_absolute_difference_as_percent_of_the_mean_size": 8.3, "mean_absolute_difference_in_changes_between_members_as_percent_of_their_mean_size": 13.6}}}]}